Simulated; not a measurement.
{"formula": "FrF4", "space_group": "P2_1/c", "property": "Bader charges", "method": {"name": "r²SCAN, with Bader's analysis of the density", "program": "our DFT code", "known_error": "In our tests on over 100 crystals, our DFT code's and VASP's mean charges of an element differed by 0.01 e in the median, and by about 0.3 e at most, in perchlorates, where our DFT code's match a calculation with all the electrons."}, "notes": ["Sites are numbered by element in the order of the structure's list, and are given only where an element's atoms differ by 0.05 e or more.", "A Bader charge is not an oxidation state: in a salt it's usually smaller, and in an alloy it also counts how the atoms share the space.", "Our own script averages the atoms' charges, and gives any maximum of the density on a bond between two like atoms of a non-metal or metalloid to those atoms.", "The values leave out spin–orbit coupling.", "The remaining notes are on the crystal's structure and ground state.", "Nearly all the compounds of Fr from which the hull is built are copies of like elements' compounds, so a missing competing phase is likelier than usual.", "DFT overbinds the F₃⁻ ion. In our test of the free ion, F⁻ and F₂ bind by 1.03 eV in CCSD(T), but by 1.76 in r²SCAN and 1.24 in HSE06. So a crystal that holds it can seem more stable than it is, by about that difference for each ion. In our tests on three salts of Br₃⁻ and I₃⁻, which are measured from the solid halogens, r²SCAN and HSE06 differed by under 0.1 eV, against 0.6 to 0.7 for those of F₃⁻.", "The gap of a halide in r²SCAN is typically 25 to 35% too narrow, by our tests.", "With spin–orbit coupling a gap in r²SCAN is usually too narrow, so it needn't be nearer the real one than the gap without."], "structure": {"cell": {"a": 8.201, "b": 6.027, "c": 9.396, "beta": 111.86}, "sites": [["Fr", "4e", 0.2412, 0.1571, 0.2134], ["F", "4e", -0.0062, 0.2528, 0.8733], ["F", "4e", 0.1815, 0.6582, 0.087], ["F", "4e", 0.361, 0.5645, 0.0507], ["F", "4e", 0.4595, 0.6072, 0.5064]], "relaxed_in": "r²SCAN", "starting_structure": "a guess, made by putting other elements into another crystal's structure, with its cell estimated from like compounds, by learned potentials and a fit to DFT's volumes"}, "values": {"mean_charges_e": {"Fr": 0.98, "F": -0.24}, "charges_of_unlike_sites_e": {"F1": -0.42, "F2": -0.1, "F3": -0.38, "F4": -0.09}, "mean_basin_volumes_Å3": {"Fr": 40.9, "F": 15.3}}, "ground_state": {"method": "r²SCAN", "program": "our DFT code", "energy_above_hull_meV_per_atom": 9, "magnetic_order": "none"}, "notes_on_the_results": {"notes": ["The basins leave out 5% of the cell, where the density is under 0.001 electrons per bohr³.", "The remaining notes are on the crystal's structure and ground state.", "An estimate puts this formula's other structure higher. It rests on a stored DFT result in our DFT code's r²SCAN."]}, "run_times": {"this_property": ["Our DFT code, r²SCAN single point with Bader charges (20 atoms, 100 k-points): 17 s on 16 vCPUs (Intel Xeon)."]}}